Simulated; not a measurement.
{"material": "Fm-3m Cs₂SnCl₆(100) on P4/nmm SnO(001)", "family": "junctions of semiconductors and insulators", "design": {"substrate": "SnO", "film": "Cs2SnCl6", "fit": 1}, "method": "One abrupt interface between two stoichiometric slabs in vacuum, at 0 K, with the film strained to the substrate. Indices are on the axes of each space group's standard setting. Each crystal was relaxed beforehand in r²SCAN+rVV10 in VASP. The learned potential PET-MAD ranked its faces and endings, and with D3 chose the arrangement, and but for magnetic metals and some other magnets set the film's thinning and inner displacements and each slab's far face, which DFT holds as they are. r²SCAN+rVV10 in our DFT code (PAW, 480 eV, dipole correction) relaxed up to 6 Å on each side of the interface, and the same atoms of each slab alone, for up to three pairs of endings. The values are those of the pair with the highest work of separation less the cost of its two cuts, which is the potential's less what the bare slabs gain in DFT. Band edges are those of the unstrained bulk crystals in HSE06, plus any spin–orbit shift from r²SCAN in VASP, lined up by the atoms' potentials in each slab's middle, and followed to the interface along any field there.", "check_against_measurements": {"summary": "The valence offsets were compared with published measurements on 103 pairs, whatever face was measured, and the conduction offsets on 40, many of them derived from measured gaps. They were 0.91 and 0.93 eV off (root mean square). Half of the valence offsets were within 0.38 eV, but 19 missed by over 1 eV, and the worst by 3.9 eV. Sorted afterwards, those with a face that is said to be made neutral by a partly filled plane, or with a warning of a field, did no better than predicting no change, and those with a gap of over 6 eV were about 1.2 eV off. The work and the dipole are unchecked. About a fifth of the library was added after this comparison: most of its magnets, ordered alloys and semimetals, every crystal of over 24 atoms, and those with Pr, Nd or a noble gas.", "properties": {"valence offset": {"bar": "missed, with a mean error in a change of 0.92 eV, against a bar of 0.35 and 1.76 for predicting no change", "least_change_taken_as_resolved": "0.95 eV"}, "conduction offset": {"bar": "missed, with a mean error in a change of 0.70 eV, against a bar of 0.35 and 1.42 for predicting no change", "least_change_taken_as_resolved": "0.95 eV"}}}, "known_limit": "Our DFT code often warns that a k-mesh, which is shifted off Γ, lacks the crystal's symmetry. For 107 bulk crystals with that warning, the HSE06 gaps were within 0.1 eV of VASP's. Its effect on the slabs is untested.", "warnings": ["Nothing tests how far the two crystals would react in time, or whether this interface could be grown. Other faces, endings or oxygen contents can give very different values."], "caution": "Some of these results are doubtful; see the notes after them.", "substrate": {"formula": "SnO", "space_group": "P4/nmm", "lattice_lengths_A": [3.797, 3.797, 4.771], "face": "(001)", "cells_in_the_ending": 1, "outer_planes_before_relaxing": "Sn, O₂ at 1.2 Å, Sn at 2.3 Å", "on_the_relaxed_bare_face": "each element's outermost atom lies at a depth of 0.0 Å for Sn and 1.2 Å for O", "hse06_gap_eV": 0.24, "r2scan_rvv10_gap_without_spin_orbit_coupling_eV": -0.01, "spin_orbit_coupling_included": true, "bare_ionisation_energy_eV": 4.36, "bare_electron_affinity_eV": 4.12}, "film": {"formula": "Cs2SnCl6", "space_group": "Fm-3m", "lattice_lengths_A": [10.288, 10.288, 10.288], "face": "(100)", "cells_in_the_ending": 1, "outer_planes_before_relaxing": "CsCl, SnCl₄ at 2.6 Å (the cut goes through a plane of Cs₂Cl₂, and leaves it partly filled, with CsCl)", "on_the_relaxed_bare_face": "each element's outermost atom lies at a depth of 0.0 Å for Cl, 0.3 Å for Cs and 2.5 Å for Sn", "note": "The lattice lengths are the unstrained crystal's, and the bare levels the strained film's.", "hse06_gap_eV": 3.92, "r2scan_rvv10_gap_without_spin_orbit_coupling_eV": 3.06, "spin_orbit_coupling_included": true, "bare_ionisation_energy_eV": 6.77, "bare_electron_affinity_eV": 2.85}, "fit": "1 cell of Cs₂SnCl₆(100) on 4 of SnO(001), with [01-1] along [100], in 57.7 Å² and 116 atoms; the film is strained by +4.4% and +4.4% in the plane and −4.1% along its normal", "values": {"valence_offset_eV": -2.9, "conduction_offset_eV": 0.78, "work_of_separation_J_per_m2": 0.15, "shortest_distance_across_A": 3.85, "interface_dipole_eV": -0.49, "alignment": "straddling (type I), with the lower conduction edge in SnO and the higher valence edge in SnO"}, "standard_errors": {}, "definitions": {"valence_offset_eV": "The film's valence edge less the substrate's.", "conduction_offset_eV": "The film's conduction edge less the substrate's.", "work_of_separation_J_per_m2": "The energy to part the interface into two relaxed slabs, with the film still strained.", "shortest_distance_across_A": "The shortest distance between an atom of the substrate and one of the film.", "interface_dipole_eV": "How far joining raises the film's levels against the substrate's, from where a common vacuum level puts them."}, "search": ["the learned potential PET-MAD, with D3's dispersion, relaxed 32 placings, and has a work of separation of 0.19 J/m² for this one", "SnO ends, before relaxing and in one cell of its face, in Sn, O₂ at 1.2 Å, Sn at 2.3 Å", "Cs₂SnCl₆ ends, before relaxing and in one cell of its face, in CsCl, SnCl₄ at 2.6 Å (the cut goes through a plane of Cs₂Cl₂, and leaves it partly filled, with CsCl)"], "other_endings": [], "bonding": "shortest distance across 3.85 Å (Cl–Sn, the film's atom first); contacts within 1.17 times their covalent radii and 0.7 Å of both atoms' shortest: Cs–Sn 6.9 per nm² at 4.11–4.12 Å", "structure": {"cell_A": [[7.594, 0.0, 0.0], [0.0, 7.594, 0.0], [0.0, 0.0, 57.6]], "symbols": "Sn O O Sn Sn O O Sn Sn O O Sn Sn O O Sn Sn O O Sn Sn O O Sn Sn O O Sn Sn O O Sn Sn O O Sn Sn O O Sn Sn O O Sn Sn O O Sn Sn O O Sn Sn O O Sn Sn O O Sn Sn O O Sn Sn O O Sn Sn O O Sn Sn O O Sn Sn O O Sn Cs Cl Sn Cl Cl Cl Cl Cl Cs Cs Cl Sn Cl Cl Cl Cl Cl Cs Cs Cl Sn Cl Cl Cl Cl Cl Cs Cs Cl Sn Cl Cl Cl Cl Cl Cs", "substrate_atoms": 80, "positions_from_the_learned_potential_A": [[7.59, 1.9, 6.71], [7.59, 0.0, 7.87], [1.89, 1.9, 7.87], [1.89, 0.0, 9.02], [0.0, 1.9, 11.61], [0.0, 0.0, 12.76], [1.9, 1.9, 12.76], [1.9, 0.0, 13.92], [0.0, 1.9, 16.38], [0.0, 0.0, 17.54], [1.9, 1.9, 17.54], [1.9, 0.0, 18.69], [0.0, 1.9, 21.15], [0.0, 0.0, 22.31], [1.9, 1.9, 22.31], [1.9, 0.0, 23.46], [0.01, 1.9, 26.03], [0.01, 7.59, 27.14], [1.9, 1.9, 27.22], [1.88, 7.57, 28.36], [7.59, 5.7, 6.71], [7.59, 3.8, 7.87], [1.89, 5.7, 7.87], [1.89, 3.8, 9.02], [0.0, 5.7, 11.61], [0.0, 3.8, 12.76], [1.9, 5.7, 12.76], [1.9, 3.8, 13.92], [0.0, 5.7, 16.38], [0.0, 3.8, 17.54], [1.9, 5.7, 17.54], [1.9, 3.8, 18.69], [0.0, 5.7, 21.15], [0.0, 3.8, 22.31], [1.9, 5.7, 22.31], [1.9, 3.8, 23.46], [0.01, 5.69, 26.0], [0.01, 3.8, 27.14], [1.9, 5.69, 27.17], [1.88, 3.81, 28.35], [3.79, 1.9, 6.71], [3.79, 0.0, 7.87], [5.69, 1.9, 7.87], [5.69, 0.0, 9.02], [3.8, 1.9, 11.61], [3.8, 0.0, 12.76], [5.7, 1.9, 12.76], [5.7, 0.0, 13.92], [3.8, 1.9, 16.38], [3.8, 0.0, 17.54], [5.7, 1.9, 17.54], [5.7, 0.0, 18.69], [3.8, 1.9, 21.15], [3.8, 0.0, 22.31], [5.7, 1.9, 22.31], [5.7, 0.0, 23.46], [3.8, 1.9, 26.09], [3.8, 7.59, 27.25], [5.71, 1.9, 27.22], [5.73, 7.57, 28.36], [3.79, 5.7, 6.71], [3.79, 3.8, 7.87], [5.69, 5.7, 7.87], [5.69, 3.8, 9.02], [3.8, 5.7, 11.61], [3.8, 3.8, 12.76], [5.7, 5.7, 12.76], [5.7, 3.8, 13.92], [3.8, 5.7, 16.38], [3.8, 3.8, 17.54], [5.7, 5.7, 17.54], [5.7, 3.8, 18.69], [3.8, 5.7, 21.15], [3.8, 3.8, 22.31], [5.7, 5.7, 22.31], [5.7, 3.8, 23.46], [3.8, 5.69, 26.06], [3.8, 3.8, 27.24], [5.71, 5.69, 27.17], [5.73, 3.81, 28.36], [3.82, 5.72, 50.61], [0.02, 5.72, 50.89], [0.02, 5.72, 48.44], [1.77, 7.44, 48.43], [5.86, 3.99, 48.43], [5.87, 7.45, 48.43], [1.76, 3.99, 48.43], [0.02, 5.72, 46.01], [0.02, 1.93, 45.97], [3.81, 5.72, 45.88], [3.81, 1.93, 45.87], [3.81, 1.93, 43.43], [5.57, 3.67, 43.43], [2.06, 0.19, 43.43], [2.07, 3.68, 43.43], [5.55, 0.17, 43.43], [3.81, 1.93, 41.0], [3.81, 5.72, 40.96], [0.02, 1.93, 40.96], [0.02, 5.73, 40.93], [0.02, 5.72, 38.5], [1.77, 7.46, 38.49], [5.86, 3.99, 38.5], [5.87, 7.48, 38.5], [1.76, 3.97, 38.5], [0.01, 5.72, 36.05], [0.02, 1.93, 36.07], [3.81, 5.71, 35.97], [3.81, 1.92, 35.95], [3.81, 1.91, 33.52], [5.55, 3.65, 33.51], [2.08, 0.18, 33.52], [2.08, 3.65, 33.5], [5.54, 0.17, 33.52], [3.81, 1.91, 31.05], [0.01, 1.9, 31.43]], "relaxed_positions_A": [[7.59, 1.9, 6.71], [7.59, 0.0, 7.87], [1.89, 1.9, 7.87], [1.89, 0.0, 9.02], [0.0, 1.9, 11.61], [0.0, 0.0, 12.76], [1.9, 1.9, 12.76], [1.9, 0.0, 13.92], [0.0, 1.9, 16.38], [0.0, 0.0, 17.54], [1.9, 1.9, 17.54], [1.9, 0.0, 18.69], [0.0, 1.9, 21.15], [0.0, 0.0, 22.31], [1.9, 1.9, 22.31], [1.9, 0.0, 23.46], [0.0, 1.9, 25.99], [0.0, 7.59, 27.11], [1.9, 1.9, 27.17], [1.88, 7.58, 28.31], [7.59, 5.7, 6.71], [7.59, 3.8, 7.87], [1.89, 5.7, 7.87], [1.89, 3.8, 9.02], [0.0, 5.7, 11.61], [0.0, 3.8, 12.76], [1.9, 5.7, 12.76], [1.9, 3.8, 13.92], [0.0, 5.7, 16.38], [0.0, 3.8, 17.54], [1.9, 5.7, 17.54], [1.9, 3.8, 18.69], [0.0, 5.7, 21.15], [0.0, 3.8, 22.31], [1.9, 5.7, 22.31], [1.9, 3.8, 23.46], [0.0, 5.7, 25.97], [0.0, 3.8, 27.11], [1.9, 5.69, 27.14], [1.88, 3.81, 28.31], [3.79, 1.9, 6.71], [3.79, 0.0, 7.87], [5.69, 1.9, 7.87], [5.69, 0.0, 9.02], [3.8, 1.9, 11.61], [3.8, 0.0, 12.76], [5.7, 1.9, 12.76], [5.7, 0.0, 13.92], [3.8, 1.9, 16.38], [3.8, 0.0, 17.54], [5.7, 1.9, 17.54], [5.7, 0.0, 18.69], [3.8, 1.9, 21.15], [3.8, 0.0, 22.31], [5.7, 1.9, 22.31], [5.7, 0.0, 23.46], [3.8, 1.9, 26.03], [3.8, 7.59, 27.2], [5.7, 1.9, 27.17], [5.72, 7.58, 28.31], [3.79, 5.7, 6.71], [3.79, 3.8, 7.87], [5.69, 5.7, 7.87], [5.69, 3.8, 9.02], [3.8, 5.7, 11.61], [3.8, 3.8, 12.76], [5.7, 5.7, 12.76], [5.7, 3.8, 13.92], [3.8, 5.7, 16.38], [3.8, 3.8, 17.54], [5.7, 5.7, 17.54], [5.7, 3.8, 18.69], [3.8, 5.7, 21.15], [3.8, 3.8, 22.31], [5.7, 5.7, 22.31], [5.7, 3.8, 23.46], [3.8, 5.69, 26.01], [3.8, 3.8, 27.2], [5.7, 5.69, 27.14], [5.72, 3.81, 28.31], [3.82, 5.71, 50.58], [0.02, 5.71, 50.87], [0.01, 5.71, 48.42], [1.77, 7.44, 48.41], [5.86, 3.99, 48.41], [5.87, 7.44, 48.41], [1.76, 3.98, 48.41], [0.02, 5.72, 45.98], [0.02, 1.92, 45.95], [3.81, 5.72, 45.86], [3.81, 1.92, 45.85], [3.81, 1.92, 43.41], [5.57, 3.66, 43.41], [2.06, 0.18, 43.41], [2.07, 3.68, 43.41], [5.55, 0.16, 43.41], [3.81, 1.92, 40.98], [3.81, 5.72, 40.94], [0.01, 1.92, 40.94], [0.02, 5.72, 40.9], [0.01, 5.72, 38.47], [1.77, 7.46, 38.47], [5.85, 3.98, 38.47], [5.87, 7.47, 38.47], [1.75, 3.96, 38.47], [0.01, 5.72, 36.04], [0.01, 1.92, 36.04], [3.81, 5.71, 35.96], [3.81, 1.92, 35.97], [3.81, 1.91, 33.53], [5.55, 3.65, 33.53], [2.07, 0.17, 33.54], [2.07, 3.65, 33.53], [5.54, 0.17, 33.54], [3.81, 1.91, 31.06], [0.01, 1.9, 31.44]], "largest_force_eV_per_A": 0.063}, "notes_on_the_results": {"warnings": ["r²SCAN all but closes SnO's gap, so its edges are less sure.", "Cs₂SnCl₆'s bare levels, and so the dipole, are those of its partly filled plane, and may be far from a real surface's. So may the line-up, where the crystals hardly bond."]}, "run_times": ["structure search with the learned potential PET-MAD and D3 (116 atoms): 265 s on 16 vCPUs (AMD EPYC).", "r²SCAN+rVV10 potentials and edges of a bulk crystal in our DFT code, 2 runs (4 to 9 atoms): 6 to 7 s each on 16 vCPUs (AMD EPYC, Intel Xeon).", "HSE06 band edges of a bulk crystal in our DFT code, 2 runs (4 to 9 atoms): 8 to 10 s each on 16 vCPUs (AMD EPYC).", "r²SCAN+rVV10 relaxation of a slab in our DFT code, 3 runs (36 to 116 atoms): 15 to 180 s each on 16 vCPUs (AMD EPYC, Intel Xeon).", "r²SCAN+rVV10 single point of a slab in our DFT code, 3 runs (36 to 116 atoms): 54 to 336 s each on 16 vCPUs (Intel Xeon)."]}